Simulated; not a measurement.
{"series": "Wet etching of SiF₃–OSi(OH)₃ by OH⁻", "what_changes": "the number of explicit waters", "about": "These values are gathered from the members' own records, and the series may have further members that aren't given here. A pair of members is compared in the methods that have both. The methods disagree on it if two put it in opposite orders, each by more than any stated margin, and it's otherwise too close to tell if one is within that margin. Signs are counted likewise. A percentage is null where the mean size is within the margin. Agreement between methods doesn't show that they're right.", "quantities": [{"quantity": "the free-energy barrier at 25 °C, in kJ/mol, as the largest rise from the separate reactants, their complex or an intermediate", "methods_and_checks": ["Each cluster is a free molecule, whose name gives the bond that breaks after a dash, or as atoms 1 and 2 of its SMILES, and one step's rate isn't a film's etch rate. The functionals' values are def2-TZVPD single points by PySCF 2.15.1, in SMD water unless another continuum is named, on B3LYP-D4's structures, which a learned potential proposed, and with B3LYP-D4's vibrations. Any CCSD(T) is Psi4 1.11's DLPNO, with MP2's correction to the basis limit and ωB97M-V's solvation. The separate reactants are the cluster alone, and the etchant with its waters, each at 1 mol/L but for water, which is pure. Every method's barrier is along the path whose top is the lowest found by ωB97M-V, though it may start from a minimum beside that path, and every method's highest free energy is on that same path, which needn't be the lowest by the other methods. These calculations missed their check against measurements. ωB97M-V's barriers are 13 kJ/mol (17%) off on average for molecules in water, and order 49 of 53 clearly different pairs rightly, but its differences are about as far off as the measured ones are large. Against films' etch rates it's 27 kJ/mol (30%) off for Si, Ge and their compounds, and 44 (54%) too low for metals' oxides. It orders only 24 of 35 clear pairs of films rightly, and wrongly makes nitride faster than silica in dilute HF, and Ge slower than Si in H₂O₂.", {"for": ["no further water molecules", "1 further water molecule"], "about": "The continuum alone hydrates a small ion too weakly, so with few waters the separate reactants lie too high, by tens of kJ/mol where there are none, and the levels above them are too low. The barrier can still be much higher, with so little water to carry a proton or hydrate the group that leaves."}, "Water's own path also runs in such a bath, so a barrier above water's doesn't mean that this etchant slows the step."], "members": [{"member": "no further water molecules", "note": "Associative.", "ωB97M-V": 86.7, "PBE0-D3(BJ)": 84.5, "r²SCAN-D4": 82.5, "LC-ωPBE-D3(BJ)": 91.8, "CCSD(T)": 84.9, "ωB97M-V in C-PCM": 91.3}, {"member": "1 further water molecule", "note": "Associative.", "ωB97M-V": 88.6, "PBE0-D3(BJ)": 88.4, "r²SCAN-D4": 81.8, "LC-ωPBE-D3(BJ)": 86.8, "CCSD(T)": 97.7, "ωB97M-V in C-PCM": 88.9}, {"member": "2 further water molecules", "note": "Associative.", "ωB97M-V": 73.8, "PBE0-D3(BJ)": 73.7, "r²SCAN-D4": 64.4, "LC-ωPBE-D3(BJ)": 69.6, "CCSD(T)": 86.6, "ωB97M-V in C-PCM": 76.0}, {"member": "3 further water molecules", "note": "Associative. Its record lists a doubt.", "ωB97M-V": 69.9, "PBE0-D3(BJ)": 68.9, "r²SCAN-D4": 58.2, "LC-ωPBE-D3(BJ)": 64.9, "CCSD(T)": 84.6, "ωB97M-V in C-PCM": 77.0}, {"member": "4 further water molecules", "note": "Associative. Its record lists a doubt.", "ωB97M-V": 65.9, "PBE0-D3(BJ)": 65.6, "r²SCAN-D4": 57.0, "LC-ωPBE-D3(BJ)": 62.7, "ωB97M-V in C-PCM": 65.1}, {"member": "6 further water molecules", "note": "Associative.", "ωB97M-V": 57.0, "PBE0-D3(BJ)": 58.6, "r²SCAN-D4": 49.2, "LC-ωPBE-D3(BJ)": 52.1, "ωB97M-V in C-PCM": 63.9}], "agreement": {"margin": 4.0, "all methods": {"on_each_member's_sign": {"agree": 6, "disagree": 0}, "on_each_pair's_order": {"agree": 9, "disagree": 1, "too_close_to_tell": 5}}, "PBE0-D3(BJ) against ωB97M-V": {"on_each_member's_sign": {"agree": 6, "disagree": 0}, "on_each_pair's_order": {"agree": 12, "disagree": 0, "too_close_to_tell": 3}, "mean_difference": -0.367, "mean_absolute_difference_as_percent_of_the_mean_size": 1.2, "mean_absolute_difference_in_changes_between_members_as_percent_of_their_mean_size": 9.7}, "r²SCAN-D4 against ωB97M-V": {"on_each_member's_sign": {"agree": 6, "disagree": 0}, "on_each_pair's_order": {"agree": 12, "disagree": 0, "too_close_to_tell": 3}, "mean_difference": -8.13, "mean_absolute_difference_as_percent_of_the_mean_size": 11.0, "mean_absolute_difference_in_changes_between_members_as_percent_of_their_mean_size": 20.7}, "LC-ωPBE-D3(BJ) against ωB97M-V": {"on_each_member's_sign": {"agree": 6, "disagree": 0}, "on_each_pair's_order": {"agree": 12, "disagree": 0, "too_close_to_tell": 3}, "mean_difference": -2.33, "mean_absolute_difference_as_percent_of_the_mean_size": 5.5, "mean_absolute_difference_in_changes_between_members_as_percent_of_their_mean_size": 27.1}, "ωB97M-V in C-PCM against ωB97M-V": {"on_each_member's_sign": {"agree": 6, "disagree": 0}, "on_each_pair's_order": {"agree": 11, "disagree": 0, "too_close_to_tell": 4}, "mean_difference": 3.38, "mean_absolute_difference_as_percent_of_the_mean_size": 5.0, "mean_absolute_difference_in_changes_between_members_as_percent_of_their_mean_size": 27.5}, "CCSD(T) against ωB97M-V": {"on_each_member's_sign": {"agree": 4, "disagree": 0}, "on_each_pair's_order": {"agree": 2, "disagree": 0, "too_close_to_tell": 4}, "mean_difference": 8.7, "mean_absolute_difference_as_percent_of_the_mean_size": 12.0, "mean_absolute_difference_in_changes_between_members_as_percent_of_their_mean_size": 77.1}}}, {"quantity": "the path's highest free energy above the separate reactants at 25 °C, in kJ/mol", "methods_and_checks": ["Each cluster is a free molecule, whose name gives the bond that breaks after a dash, or as atoms 1 and 2 of its SMILES, and one step's rate isn't a film's etch rate. The functionals' values are def2-TZVPD single points by PySCF 2.15.1, in SMD water unless another continuum is named, on B3LYP-D4's structures, which a learned potential proposed, and with B3LYP-D4's vibrations. Any CCSD(T) is Psi4 1.11's DLPNO, with MP2's correction to the basis limit and ωB97M-V's solvation. The separate reactants are the cluster alone, and the etchant with its waters, each at 1 mol/L but for water, which is pure. Every method's barrier is along the path whose top is the lowest found by ωB97M-V, though it may start from a minimum beside that path, and every method's highest free energy is on that same path, which needn't be the lowest by the other methods. These calculations missed their check against measurements. ωB97M-V's barriers are 13 kJ/mol (17%) off on average for molecules in water, and order 49 of 53 clearly different pairs rightly, but its differences are about as far off as the measured ones are large. Against films' etch rates it's 27 kJ/mol (30%) off for Si, Ge and their compounds, and 44 (54%) too low for metals' oxides. It orders only 24 of 35 clear pairs of films rightly, and wrongly makes nitride faster than silica in dilute HF, and Ge slower than Si in H₂O₂.", {"for": ["no further water molecules", "1 further water molecule"], "about": "The continuum alone hydrates a small ion too weakly, so with few waters the separate reactants lie too high, by tens of kJ/mol where there are none, and the levels above them are too low. The barrier can still be much higher, with so little water to carry a proton or hydrate the group that leaves."}, "Water's own path also runs in such a bath, so a barrier above water's doesn't mean that this etchant slows the step."], "members": [{"member": "no further water molecules", "ωB97M-V": -48.3, "PBE0-D3(BJ)": -47.7, "r²SCAN-D4": -54.3, "LC-ωPBE-D3(BJ)": -43.0, "CCSD(T)": -43.6, "ωB97M-V in C-PCM": -72.2}, {"member": "1 further water molecule", "ωB97M-V": -26.5, "PBE0-D3(BJ)": -20.7, "r²SCAN-D4": -31.5, "LC-ωPBE-D3(BJ)": -25.8, "CCSD(T)": -11.0, "ωB97M-V in C-PCM": -44.2}, {"member": "2 further water molecules", "ωB97M-V": -23.0, "PBE0-D3(BJ)": -19.5, "r²SCAN-D4": -25.9, "LC-ωPBE-D3(BJ)": -16.5, "CCSD(T)": -7.6, "ωB97M-V in C-PCM": -30.1}, {"member": "3 further water molecules", "ωB97M-V": -19.4, "PBE0-D3(BJ)": -14.4, "r²SCAN-D4": -21.7, "LC-ωPBE-D3(BJ)": -13.8, "CCSD(T)": 1.2, "ωB97M-V in C-PCM": -17.0}, {"member": "4 further water molecules", "ωB97M-V": -17.0, "PBE0-D3(BJ)": -14.6, "r²SCAN-D4": -18.6, "LC-ωPBE-D3(BJ)": -9.7, "ωB97M-V in C-PCM": -24.5}, {"member": "6 further water molecules", "ωB97M-V": -21.1, "PBE0-D3(BJ)": -21.3, "r²SCAN-D4": -25.3, "LC-ωPBE-D3(BJ)": -15.7, "ωB97M-V in C-PCM": -22.7}], "agreement": {"margin": 4.0, "all methods": {"on_each_member's_sign": {"agree": 5, "disagree": 0, "too_close_to_tell": 1}, "on_each_pair's_order": {"agree": 8, "disagree": 1, "too_close_to_tell": 6}}, "PBE0-D3(BJ) against ωB97M-V": {"on_each_member's_sign": {"agree": 6, "disagree": 0}, "on_each_pair's_order": {"agree": 9, "disagree": 0, "too_close_to_tell": 6}, "mean_difference": 2.85, "mean_absolute_difference_as_percent_of_the_mean_size": 11.3, "mean_absolute_difference_in_changes_between_members_as_percent_of_their_mean_size": 24.7}, "r²SCAN-D4 against ωB97M-V": {"on_each_member's_sign": {"agree": 6, "disagree": 0}, "on_each_pair's_order": {"agree": 10, "disagree": 0, "too_close_to_tell": 5}, "mean_difference": -3.67, "mean_absolute_difference_as_percent_of_the_mean_size": 14.2, "mean_absolute_difference_in_changes_between_members_as_percent_of_their_mean_size": 17.5}, "LC-ωPBE-D3(BJ) against ωB97M-V": {"on_each_member's_sign": {"agree": 6, "disagree": 0}, "on_each_pair's_order": {"agree": 10, "disagree": 0, "too_close_to_tell": 5}, "mean_difference": 5.13, "mean_absolute_difference_as_percent_of_the_mean_size": 19.8, "mean_absolute_difference_in_changes_between_members_as_percent_of_their_mean_size": 20.5}, "ωB97M-V in C-PCM against ωB97M-V": {"on_each_member's_sign": {"agree": 6, "disagree": 0}, "on_each_pair's_order": {"agree": 9, "disagree": 0, "too_close_to_tell": 6}, "mean_difference": -9.23, "mean_absolute_difference_as_percent_of_the_mean_size": 38.8, "mean_absolute_difference_in_changes_between_members_as_percent_of_their_mean_size": 100.3}, "CCSD(T) against ωB97M-V": {"on_each_member's_sign": {"agree": 3, "disagree": 0, "too_close_to_tell": 1}, "on_each_pair's_order": {"agree": 4, "disagree": 0, "too_close_to_tell": 2}, "mean_difference": 14.0, "mean_absolute_difference_as_percent_of_the_mean_size": 48.0, "mean_absolute_difference_in_changes_between_members_as_percent_of_their_mean_size": 53.0}}}]}